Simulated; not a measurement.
{"formula": "Mn4Rh8Ga3Ge", "space_group": "R-3m", "property": "magnetocrystalline anisotropy and orbital moments", "method": {"name": "r²SCAN with spin–orbit coupling, in the projected form, by second variation, summed by tetrahedra", "program": "dft", "known_error": "On 20 ferromagnetic metals in our tests, given their measured structures and orders, it had the measured easy direction for 16 and the anisotropy constant within a factor of two for 10, but another order can reverse its sign. r²SCAN has no unique form for spins that can tilt. On 60 random magnets with small cells, in the DFT code but with smearing, older PAW data and coarser k-meshes, the spin–orbit part in its multicollinear form, which we trust less, differed from the projected form's by a median of 21%, and had the other sign for 6. In the projected form, second variation came within 10% of self-consistent runs for 56 of the 58 of those that had both."}, "notes": ["These values belong to the calculated collinear order, which may well not be the real one, and another order would have others.", "The anisotropy is for 0 K, and includes the dipolar energy. We haven't tested the orbital moments against measurements.", "An element's sites are numbered as they come in the structure.", "The remaining notes are on the crystal's structure and ground state.", "r²SCAN can give a metal moments that are too large, or that the real one lacks, and can choose the wrong order."], "caution": "Some of these results are doubtful; see the notes after them.", "values": {"anisotropy_constant_MJ_per_m3": 0.03, "anisotropy_energy_meV_per_magnetic_atom": 0.01, "easy_axis": "c", "direction_is_clear_of_the_k_point_error": false, "spin_magnetisation_T": 0.95, "orbital_moments_μB": {"spins along c": {"Mn1": 0.022, "Mn2": 0.023, "Rh2": 0.004, "Rh4": 0.006, "Ga1": 0.002}, "spins along a": {"Mn1": 0.022, "Mn2": 0.022, "Rh2": 0.003, "Rh4": 0.004, "Ga1": 0.002}}}, "structure": {"cell": {"a": 4.258, "c": 41.723}, "sites": [["Mn", "6c", 0, 0, 0.1243], ["Mn", "6c", 0, 0, 0.375], ["Rh", "6c", 0, 0, 0.0627], ["Rh", "6c", 0, 0, 0.1868], ["Rh", "6c", 0, 0, 0.3125], ["Rh", "6c", 0, 0, 0.4383], ["Ga", "3a", 0, 0, 0], ["Ga", "6c", 0, 0, 0.2502], ["Ge", "3b", 0, 0, 0.5]], "relaxed_in": "r²SCAN", "starting_structure": "a guess, made by putting other elements into another crystal's structure, and relaxing or resizing it with learned potentials"}, "ground_state": {"method": "r²SCAN", "program": "dft", "energy_above_hull_meV_per_atom": 0, "magnetic_order": "ferromagnetic", "kind_of_order_is_decided_in_this_method": false}, "notes_on_the_results": {"notes": ["Spin–orbit coupling is added to the collinear state by second variation. In r²SCAN the spin moments within atomic spheres are Mn1 3.79, Mn2 3.80, Rh1 0.37, Rh2 0.35, Rh3 0.37, Rh4 0.38, Ga1 −0.04, Ga2 −0.04, Ge −0.03 μB. The magnetic atoms are taken to be those of Mn1 and Mn2.", "The easy axis comes out as c. Spins at right angles to it, along a, cost 0.0104 meV per magnetic atom more, so K = 0.0304 MJ/m³, to within about 0.0330 from the k-points and how they are summed. K is too near its error, so which direction is easier isn't settled.", "In meV per magnetic atom, the energy along a less that along c is made of +0.0176 from spin–orbit coupling in second variation with smearing, −0.0072 from removing the smearing and +0.0000 from the dipolar fields between the atoms (without a sample's shape). Half the change in each element's spin–orbit energy is Mn −0.0006, Rh +0.0173, Ga +0.0030, Ge −0.0040. That splits what two elements cause together equally between them, and would add up to the first part if second order were exact.", "Orbital moments are means over a site's atoms, projected on orthogonalised (Löwdin) atomic orbitals, in second variation, and positive where parallel to the atom's spin.", "The anisotropy field 2|K|/M would be 0.080 T and the hardness 0.20, but no field, magnetic hardness or energy product is given as a value, since K's sign isn't settled.", "The dipolar part is summed over the spin density of the run without spin–orbit coupling. It leaves out each atom's field on itself, taking an atom to be all the points that lie nearest to it.", "In its projected form, r²SCAN sees the spin density only along the direction that is being tested, so a tilt of the spins away from that direction has no exchange field.", "The finest k-mesh has 5,292 points. The directions' energies are summed on it by tetrahedra, which have no smearing but converge more slowly with the k-mesh. The density, the spin and orbital moments and the elements' shares have a Gaussian smearing of 0.1 eV. The PAW data and the cutoff, of 528 eV, are the defaults of the DFT code.", "The remaining notes are on the crystal's structure and ground state.", "The magnetic order is undecided, since the lowest states are too close to rank with confidence."]}, "run_times": {"this_property": ["r²SCAN single point (16 atoms, 196 k-points, spin-polarised): 21 s on 8 vCPUs (Intel Xeon).", "NumPy and SciPy, dipolar sum over the spin density: 7 s on 8 vCPUs (Intel Xeon).", "r²SCAN single point with force-theorem magnetic anisotropy, continued from the converged state, 3 runs (16 atoms, 196 k-points, spin-polarised): from 49 s to 8.4 min (5,292-point k-mesh for the non-self-consistent bands) on 8 vCPUs (Intel Xeon), summing to 13 min.", "Together these used 1.7 vCPU-hours."]}}